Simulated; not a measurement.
{"formula": "Rh2NiSn", "space_group": "I4/mmm", "property": "magnetic ground state among collinear orders", "method": {"name": "r²SCAN", "program": "dft", "known_error": "On metals of V to Ni other than oxides and halides in our tests, it told rightly whether a magnet has a net moment or is an antiferromagnet in 82 of 96, made strong magnets' net moments 14% too large on average, and gave moments to 13 of 22 that have no magnetic order. Its competing phases and elements may have used any of our builds. Put on one zero, their energies agreed within 0.13 meV per atom in nine of ten, but about one magnetic run in fifty ended in another state."}, "notes": ["The moments are spins alone, and a site's is that within a sphere whose radius is about 0.4 of its atom's shortest bond.", "The values with spin–orbit coupling rest on a further run, with no atom moved and the spins started along c. All the others leave it out.", "Moments that are too large can reverse the polarisation's sign, as they do in iron.", "In our tests r²SCAN made most magnetic metals' net moments too large, a few by over half. A weak moment can be several times too large, and even a large one may not be real."], "caution": "Some of these results are doubtful; see the notes after them.", "values": {"magnetic_order": "ferromagnetic", "kind_of_order_is_decided_in_this_method": true, "net_moment_μB_per_formula_unit": 1.5, "magnetisation_T": 0.3, "site_moments_μB": {"Rh": 0.32, "Ni": 0.97}, "spin_polarisation_at_fermi_level_percent": -51, "with_spin_orbit": {"sizes_of_spin_moments_μB": {"Rh": 0.32, "Ni": 0.97}, "net_spin_moment_μB_per_formula_unit": 1.5}, "without_it_on_the_same_k_points": {"sizes_of_spin_moments_μB": {"Rh": 0.32, "Ni": 0.98}, "net_spin_moment_μB_per_formula_unit": 1.51}, "list_of_orders": [{"order": "parallel spins", "energy_meV_per_magnetic_atom": 0}, {"order": "spins opposed in none of the Ni–Ni pairs at 4.08 Å, half at 4.52 Å and all at 6.94 Å", "energy_meV_per_magnetic_atom": 16.1}, {"order": "spins opposed in all of the Ni–Ni pairs at 4.08 Å, half at 4.52 Å and all at 6.94 Å", "energy_meV_per_magnetic_atom": 46}, {"order": "spins opposed in all of the Ni–Ni pairs at 4.08 Å, half at 4.52 Å and none at 6.94 Å", "energy_meV_per_magnetic_atom": 62}]}, "measured": ["Measured on Rh2NiSn (L2_1 Heusler, Fm-3m): saturation moment per atom 0.15 μB (4.2 K, in 66 kOe field)."], "structure": {"cell": {"a": 4.082, "c": 6.947}, "sites": [["Rh", "4d", 0, 0.5, 0.25], ["Ni", "2a", 0, 0, 0], ["Sn", "2b", 0, 0, 0.5]], "relaxed_in": "r²SCAN", "starting_structure": "a guess, made by putting other elements into another crystal's structure, and relaxing or resizing it with learned potentials"}, "ground_state": {"method": "r²SCAN", "program": "dft", "energy_above_hull_meV_per_atom": 0}, "notes_on_the_results": {"notes": ["By their coarse meshes of k-points, the list's energies can be several meV off.", "The polarisation is averaged over about 0.1 eV, and is negative since it favours the minority spin.", "This is the lowest state found from nine collinear starts. The list's distances and energies, per Ni, are from rougher runs with fewer k-points, on the structure relaxed from parallel spins. With the full k-points, and relaxed only where that promised a gain, the best other state lies 14.8 meV per Ni higher. The best other state turns over less often than the simplest orders do, as with two layers up and two down, or unevenly, as with one spin in four. Against parallel spins, the lowest of the simplest lies at +55 meV per Ni with the full k-points. The list leaves out further states, from +76 up."]}}